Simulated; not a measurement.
{"material": "I4/mcm BaTe₂(112) on R-3m Ba₂NF(0001)", "family": "junctions of semiconductors and insulators", "design": {"substrate": "Ba2NF", "film": "BaTe2", "fit": 1}, "method": "One abrupt interface between two stoichiometric slabs in vacuum, at 0 K, with the film strained to the substrate. Indices are on the axes of each space group's standard setting. Each crystal was relaxed beforehand in r²SCAN+rVV10 in VASP. The learned potential PET-MAD ranked its faces and endings, and with D3 chose the arrangement, and but for magnetic metals and some other magnets set the film's thinning and inner displacements and each slab's far face, which DFT holds as they are. r²SCAN+rVV10 in our DFT code (PAW, 480 eV, dipole correction) relaxed up to 6 Å on each side of the interface, and the same atoms of each slab alone, for up to three pairs of endings. The values are those of the pair with the highest work of separation less the cost of its two cuts, which is the potential's less what the bare slabs gain in DFT. Band edges are those of the unstrained bulk crystals in HSE06, plus any spin–orbit shift from r²SCAN in VASP, lined up by the atoms' potentials in each slab's middle, and followed to the interface along any field there.", "check_against_measurements": {"summary": "The valence offsets were compared with published measurements on 103 pairs, whatever face was measured, and the conduction offsets on 40, many of them derived from measured gaps. They were 0.91 and 0.93 eV off (root mean square). Half of the valence offsets were within 0.38 eV, but 19 missed by over 1 eV, and the worst by 3.9 eV. Sorted afterwards, those with a face that is said to be made neutral by a partly filled plane, or with a warning of a field, did no better than predicting no change, and those with a gap of over 6 eV were about 1.2 eV off. The work and the dipole are unchecked. About a fifth of the library was added after this comparison: most of its magnets, ordered alloys and semimetals, every crystal of over 24 atoms, and those with Pr, Nd or a noble gas.", "properties": {"valence offset": {"bar": "missed, with a mean error in a change of 0.92 eV, against a bar of 0.35 and 1.76 for predicting no change", "least_change_taken_as_resolved": "0.95 eV"}, "conduction offset": {"bar": "missed, with a mean error in a change of 0.70 eV, against a bar of 0.35 and 1.42 for predicting no change", "least_change_taken_as_resolved": "0.95 eV"}}}, "known_limit": "Our DFT code often warns that a k-mesh, which is shifted off Γ, lacks the crystal's symmetry. For 107 bulk crystals with that warning, the HSE06 gaps were within 0.1 eV of VASP's. Its effect on the slabs is untested.", "warnings": ["Nothing tests how far the two crystals would react in time, or whether this interface could be grown. Other faces, endings or oxygen contents can give very different values."], "caution": "Some of these results are doubtful; see the notes after them.", "substrate": {"formula": "Ba2NF", "space_group": "R-3m", "lattice_lengths_A": [3.977, 3.977, 19.709], "face": "(0001)", "cells_in_the_ending": 2, "outer_planes_before_relaxing": "F, Ba₂ at 1.8 Å", "on_the_relaxed_bare_face": "each element's outermost atom lies at a depth of 0.0 Å for F, 1.3 Å for Ba and 2.7 Å for N", "hse06_gap_eV": 1.84, "r2scan_rvv10_gap_without_spin_orbit_coupling_eV": 1.1, "spin_orbit_coupling_included": true, "bare_ionisation_energy_eV": 3.39, "bare_electron_affinity_eV": 1.55}, "film": {"formula": "BaTe2", "space_group": "I4/mcm", "lattice_lengths_A": [7.206, 7.206, 8.941], "face": "(112)", "cells_in_the_ending": 1, "outer_planes_before_relaxing": "Te, Ba₂Te₂ at 0.9 Å, Te at 1.8 Å", "on_the_relaxed_bare_face": "each element's outermost atom lies at a depth of 0.0 Å for Te and 1.0 Å for Ba", "note": "The lattice lengths are the unstrained crystal's, and the bare levels the strained film's.", "hse06_gap_eV": 1.08, "r2scan_rvv10_gap_without_spin_orbit_coupling_eV": 0.75, "spin_orbit_coupling_included": true, "bare_ionisation_energy_eV": 4.03, "bare_electron_affinity_eV": 2.95}, "fit": "2 cells of BaTe₂(112) on 10 of Ba₂NF(0001), with [11-1] along [1-100], in 137.0 Å² and 244 atoms; the film is strained by +1.6% and −2.5% in the plane and +0.5% along its normal", "values": {"valence_offset_eV": -0.11, "conduction_offset_eV": -0.87, "work_of_separation_J_per_m2": 0.94, "shortest_distance_across_A": 2.47, "interface_dipole_eV": 0.53, "alignment": "between types I and II, as the two valence edges are nearly level"}, "standard_errors": {}, "definitions": {"valence_offset_eV": "The film's valence edge less the substrate's.", "conduction_offset_eV": "The film's conduction edge less the substrate's.", "work_of_separation_J_per_m2": "The energy to part the interface into two relaxed slabs, with the film still strained.", "shortest_distance_across_A": "The shortest distance between an atom of the substrate and one of the film.", "interface_dipole_eV": "How far joining raises the film's levels against the substrate's, from where a common vacuum level puts them."}, "search": ["the learned potential PET-MAD, with D3's dispersion, relaxed 32 placings, and has a work of separation of 1.02 J/m² for this one", "Ba₂NF(0001) is made neutral by a partly filled outer plane, and ends, before relaxing and in 2 cells of its face, in F, Ba₂ at 1.8 Å", "BaTe₂ ends, before relaxing and in one cell of its face, in Te, Ba₂Te₂ at 0.9 Å, Te at 1.8 Å"], "other_endings": [], "bonding": "shortest distance across 2.47 Å (Ba–F, the film's atom first); contacts within 1.17 times their covalent radii and 0.7 Å of both atoms' shortest: Ba–F 3.7 per nm² at 2.47–2.61 Å, Te–Ba 6.6 per nm² at 3.46–4.12 Å", "structure": {"cell_A": [[-5.965, -3.444, 0.0], [9.942, -17.22, 0.0], [0.0, 0.0, 64.0]], "symbols": "F Ba Ba N N Ba Ba F F Ba Ba N N Ba Ba F F Ba Ba N N Ba Ba F F Ba Ba N N Ba Ba F F Ba Ba N N Ba Ba F F Ba Ba N N Ba Ba F F Ba Ba N N Ba Ba F F Ba Ba N N Ba Ba F F Ba Ba N N Ba Ba F F Ba Ba N N Ba Ba F F Ba Ba N N Ba Ba F F Ba Ba N N Ba Ba F F Ba Ba N N Ba Ba F F Ba Ba N N Ba Ba F F Ba Ba N N Ba Ba F F Ba Ba N N Ba Ba F F Ba Ba N N Ba Ba F F Ba Ba N N Ba Ba F F Ba Ba N N Ba Ba F F Ba Ba N N Ba Ba F Te Ba Ba Te Te Te Te Ba Ba Te Te Te Te Ba Ba Te Te Te Te Ba Ba Te Te Te Te Ba Ba Te Te Te Te Ba Ba Te Te Te Te Ba Ba Te Te Te Te Ba Ba Te Te Te Te Ba Ba Te Te Te Te Ba Ba Te Te Te Te Ba Ba Te Te Te Te Ba Ba Te Te Te Te Ba Ba Te Te Te Te Ba Ba Te Te Te", "substrate_atoms": 160, "positions_from_the_learned_potential_A": [[3.96, -11.49, 7.43], [2.03, -12.61, 8.79], [5.9, -12.67, 8.69], [3.96, -13.78, 10.18], [5.96, -10.33, 10.41], [1.96, -14.93, 11.79], [4.0, -11.46, 11.75], [5.97, -12.63, 13.65], [1.99, -12.63, 13.65], [3.98, -13.78, 15.44], [5.97, -10.33, 15.44], [3.98, -11.48, 16.94], [1.99, -14.92, 16.94], [1.99, -12.63, 18.44], [5.97, -12.63, 18.44], [5.97, -10.33, 20.22], [3.98, -13.78, 20.22], [3.98, -11.48, 22.0], [1.99, -14.92, 22.0], [5.97, -12.63, 23.51], [1.99, -12.63, 23.51], [3.98, -13.78, 25.01], [0.0, -13.78, 25.01], [1.99, -14.92, 26.79], [3.98, -11.48, 26.79], [5.97, -12.64, 28.74], [1.98, -12.61, 28.69], [7.95, -13.79, 30.29], [4.0, -13.8, 30.09], [5.97, -14.95, 31.78], [2.0, -14.88, 31.74], [5.96, -12.61, 33.11], [1.97, -8.04, 7.43], [0.04, -9.17, 8.79], [3.92, -9.22, 8.69], [1.97, -10.33, 10.18], [3.97, -6.88, 10.41], [-0.02, -11.49, 11.79], [2.02, -8.02, 11.75], [3.98, -9.18, 13.65], [-0.0, -9.18, 13.65], [1.99, -10.33, 15.44], [3.98, -6.89, 15.44], [1.99, -8.04, 16.94], [-0.0, -11.48, 16.94], [0.0, -9.18, 18.44], [3.98, -9.18, 18.44], [3.98, -6.89, 20.22], [1.99, -10.33, 20.22], [1.99, -8.04, 22.0], [-0.0, -11.48, 22.0], [3.98, -9.18, 23.51], [-0.0, -9.18, 23.51], [1.99, -10.33, 25.01], [-1.99, -10.33, 25.01], [-0.0, -11.48, 26.79], [1.99, -8.04, 26.79], [3.93, -9.14, 28.71], [-0.05, -9.19, 28.69], [0.03, -13.73, 30.24], [1.97, -10.29, 30.08], [4.03, -11.39, 31.64], [-0.01, -11.45, 31.75], [3.94, -9.06, 33.14], [-0.02, -4.6, 7.43], [-1.95, -5.72, 8.79], [1.93, -5.78, 8.69], [-0.01, -6.89, 10.18], [1.98, -3.44, 10.41], [-2.01, -8.05, 11.79], [0.03, -4.57, 11.75], [1.99, -5.74, 13.65], [-1.99, -5.74, 13.65], [-0.0, -6.89, 15.44], [1.99, -3.44, 15.44], [-0.0, -4.59, 16.94], [-1.99, -8.04, 16.94], [-1.99, -5.74, 18.44], [1.99, -5.74, 18.44], [1.99, -3.44, 20.22], [-0.0, -6.89, 20.22], [-0.0, -4.59, 22.0], [-1.99, -8.04, 22.0], [1.99, -5.74, 23.51], [-1.99, -5.74, 23.51], [0.0, -6.89, 25.01], [-3.98, -6.89, 25.01], [-1.99, -8.04, 26.79], [-0.0, -4.59, 26.79], [1.91, -5.76, 28.71], [-2.07, -5.79, 28.67], [3.93, -6.88, 30.25], [-0.03, -6.9, 30.09], [1.89, -7.99, 31.72], [-2.12, -8.1, 31.75], [1.88, -5.65, 33.31], [7.93, -18.37, 7.43], [-3.94, -2.28, 8.79], [-0.06, -2.33, 8.69], [-2.0, -3.45, 10.18], [9.93, -17.21, 10.41], [-4.0, -4.6, 11.79], [7.98, -18.35, 11.75], [0.0, -2.3, 13.65], [-3.98, -2.3, 13.65], [-1.99, -3.44, 15.44], [-0.0, -0.0, 15.44], [-1.99, -1.15, 16.94], [-3.98, -4.59, 16.94], [-3.98, -2.3, 18.44], [0.0, -2.3, 18.44], [0.0, -0.0, 20.22], [-1.99, -3.44, 20.22], [-1.99, -1.15, 22.0], [-3.98, -4.59, 22.0], [-0.0, -2.3, 23.51], [-3.98, -2.3, 23.51], [-1.99, -3.44, 25.01], [-5.97, -3.44, 25.01], [-3.98, -4.59, 26.79], [-1.99, -1.15, 26.79], [-0.06, -2.34, 28.69], [-4.03, -2.33, 28.69], [1.97, -3.45, 30.2], [-1.99, -3.44, 30.05], [-0.17, -4.67, 31.69], [-4.09, -4.66, 31.72], [0.32, -2.59, 33.29], [5.95, -14.93, 7.43], [4.02, -16.06, 8.79], [7.89, -16.11, 8.69], [5.95, -17.22, 10.18], [7.94, -13.77, 10.41], [3.95, -18.38, 11.79], [5.99, -14.9, 11.75], [7.95, -16.07, 13.65], [3.98, -16.07, 13.65], [5.97, -17.22, 15.44], [7.95, -13.78, 15.44], [5.97, -14.92, 16.94], [3.98, -18.37, 16.94], [3.98, -16.07, 18.44], [7.95, -16.07, 18.44], [7.95, -13.78, 20.22], [5.97, -17.22, 20.22], [5.97, -14.92, 22.0], [3.98, -18.37, 22.0], [7.95, -16.07, 23.51], [3.98, -16.07, 23.51], [5.97, -17.22, 25.01], [1.99, -17.22, 25.01], [3.98, -18.37, 26.79], [5.97, -14.92, 26.79], [7.92, -16.08, 28.74], [3.97, -16.07, 28.71], [9.92, -17.23, 30.27], [5.98, -17.26, 30.13], [-2.04, -1.2, 31.66], [3.92, -18.39, 31.75], [7.99, -16.18, 33.22], [-0.43, -2.13, 56.57], [1.36, -9.74, 55.52], [-1.18, -5.36, 55.5], [3.74, -7.04, 55.64], [2.32, -4.62, 55.68], [-4.6, -4.49, 54.76], [-0.53, -7.92, 53.2], [-3.84, -6.97, 52.27], [-1.39, -11.25, 52.25], [-1.42, -4.28, 52.22], [-2.82, -1.88, 52.24], [1.25, -6.87, 51.32], [0.36, -1.67, 49.81], [2.0, -9.34, 48.88], [-0.5, -5.0, 48.87], [-1.54, -10.1, 48.87], [-2.92, -7.67, 48.89], [-3.83, -4.06, 47.94], [0.25, -7.47, 46.44], [-3.08, -6.53, 45.51], [-0.61, -10.8, 45.49], [-0.66, -3.84, 45.49], [-2.04, -1.42, 45.51], [2.02, -6.42, 44.57], [-4.83, -4.66, 43.06], [2.78, -8.89, 42.13], [0.28, -4.55, 42.12], [-0.77, -9.65, 42.12], [-2.15, -7.22, 42.13], [-3.06, -3.61, 41.19], [1.03, -7.02, 39.69], [-2.29, -6.06, 38.72], [0.12, -10.36, 38.76], [0.15, -3.43, 38.74], [-1.27, -1.04, 38.84], [2.83, -5.95, 37.84], [-4.18, -4.27, 36.37], [3.35, -8.53, 35.52], [1.07, -4.14, 35.32], [-0.09, -9.23, 34.95], [-1.37, -6.74, 35.06], [-2.29, -3.25, 34.63], [4.54, -10.74, 56.57], [6.33, -18.35, 55.52], [3.79, -13.97, 55.5], [8.72, -15.65, 55.64], [7.3, -13.23, 55.68], [0.38, -13.1, 54.76], [4.44, -16.53, 53.2], [1.13, -15.58, 52.27], [3.59, -19.86, 52.25], [3.56, -12.88, 52.22], [2.15, -10.49, 52.24], [6.22, -15.48, 51.32], [5.33, -10.28, 49.81], [6.97, -17.95, 48.88], [4.47, -13.61, 48.87], [3.43, -18.71, 48.87], [2.05, -16.28, 48.89], [1.14, -12.67, 47.94], [5.22, -16.08, 46.44], [1.89, -15.14, 45.51], [4.36, -19.41, 45.49], [4.31, -12.45, 45.49], [2.93, -10.03, 45.51], [6.99, -15.03, 44.57], [0.14, -13.27, 43.06], [7.75, -17.5, 42.13], [5.25, -13.16, 42.12], [4.21, -18.26, 42.12], [2.82, -15.83, 42.13], [1.92, -12.22, 41.19], [6.0, -15.63, 39.69], [2.65, -14.71, 38.77], [5.14, -18.98, 38.76], [5.03, -12.03, 38.85], [3.65, -9.62, 38.81], [7.82, -14.58, 37.86], [0.65, -12.96, 36.44], [8.43, -17.09, 35.54], [5.85, -12.84, 35.59], [4.98, -17.89, 35.21], [3.56, -15.48, 35.06], [2.46, -11.96, 34.63]], "relaxed_positions_A": [[3.96, -11.49, 7.43], [2.03, -12.61, 8.79], [5.9, -12.67, 8.69], [3.96, -13.78, 10.18], [5.96, -10.33, 10.41], [1.96, -14.93, 11.79], [4.0, -11.46, 11.75], [5.97, -12.63, 13.65], [1.99, -12.63, 13.65], [3.98, -13.78, 15.44], [5.97, -10.33, 15.44], [3.98, -11.48, 16.94], [1.99, -14.92, 16.94], [1.99, -12.63, 18.44], [5.97, -12.63, 18.44], [5.97, -10.33, 20.22], [3.98, -13.78, 20.22], [3.98, -11.48, 22.0], [1.99, -14.92, 22.0], [5.97, -12.63, 23.51], [1.99, -12.63, 23.51], [3.98, -13.78, 25.01], [0.0, -13.78, 25.01], [1.99, -14.92, 26.79], [3.98, -11.48, 26.79], [5.97, -12.63, 28.63], [1.99, -12.6, 28.58], [7.96, -13.77, 30.24], [4.02, -13.79, 30.0], [5.97, -14.94, 31.67], [2.01, -14.87, 31.63], [5.98, -12.6, 33.04], [1.97, -8.04, 7.43], [0.04, -9.17, 8.79], [3.92, -9.22, 8.69], [1.97, -10.33, 10.18], [3.97, -6.88, 10.41], [-0.02, -11.49, 11.79], [2.02, -8.02, 11.75], [3.98, -9.18, 13.65], [0.0, -9.18, 13.65], [1.99, -10.33, 15.44], [3.98, -6.89, 15.44], [1.99, -8.04, 16.94], [0.0, -11.48, 16.94], [0.0, -9.18, 18.44], [3.98, -9.18, 18.44], [3.98, -6.89, 20.22], [1.99, -10.33, 20.22], [1.99, -8.04, 22.0], [0.0, -11.48, 22.0], [3.98, -9.18, 23.51], [0.0, -9.18, 23.51], [1.99, -10.33, 25.01], [-1.99, -10.33, 25.01], [0.0, -11.48, 26.79], [1.99, -8.04, 26.79], [3.94, -9.13, 28.61], [-0.04, -9.18, 28.6], [0.01, -13.75, 30.16], [1.99, -10.3, 29.99], [4.04, -11.38, 31.57], [0.0, -11.44, 31.64], [3.96, -9.07, 33.07], [-0.02, -4.6, 7.43], [-1.95, -5.72, 8.79], [1.93, -5.78, 8.69], [-0.01, -6.89, 10.18], [1.98, -3.44, 10.41], [-2.01, -8.05, 11.79], [0.03, -4.57, 11.75], [1.99, -5.74, 13.65], [-1.99, -5.74, 13.65], [0.0, -6.89, 15.44], [1.99, -3.44, 15.44], [0.0, -4.59, 16.94], [-1.99, -8.04, 16.94], [-1.99, -5.74, 18.44], [1.99, -5.74, 18.44], [1.99, -3.44, 20.22], [0.0, -6.89, 20.22], [0.0, -4.59, 22.0], [-1.99, -8.04, 22.0], [1.99, -5.74, 23.51], [-1.99, -5.74, 23.51], [0.0, -6.89, 25.01], [-3.98, -6.89, 25.01], [-1.99, -8.04, 26.79], [0.0, -4.59, 26.79], [1.93, -5.75, 28.6], [-2.06, -5.78, 28.58], [3.94, -6.88, 30.22], [0.01, -6.88, 29.99], [1.9, -7.99, 31.62], [-2.11, -8.08, 31.65], [1.93, -5.67, 33.26], [7.93, -18.37, 7.43], [-3.94, -2.28, 8.79], [-0.06, -2.33, 8.69], [-2.0, -3.45, 10.18], [9.93, -17.21, 10.41], [-4.0, -4.6, 11.79], [7.98, -18.35, 11.75], [0.0, -2.3, 13.65], [-3.98, -2.3, 13.65], [-1.99, -3.44, 15.44], [0.0, 0.0, 15.44], [-1.99, -1.15, 16.94], [-3.98, -4.59, 16.94], [-3.98, -2.3, 18.44], [0.0, -2.3, 18.44], [0.0, 0.0, 20.22], [-1.99, -3.44, 20.22], [-1.99, -1.15, 22.0], [-3.98, -4.59, 22.0], [0.0, -2.3, 23.51], [-3.98, -2.3, 23.51], [-1.99, -3.44, 25.01], [-5.97, -3.44, 25.01], [-3.98, -4.59, 26.79], [-1.99, -1.15, 26.79], [-0.05, -2.33, 28.59], [-4.02, -2.33, 28.59], [1.95, -3.47, 30.17], [-1.97, -3.45, 29.95], [-0.13, -4.66, 31.58], [-4.07, -4.65, 31.63], [0.38, -2.6, 33.24], [5.95, -14.93, 7.43], [4.02, -16.06, 8.79], [7.89, -16.11, 8.69], [5.95, -17.22, 10.18], [7.94, -13.77, 10.41], [3.95, -18.38, 11.79], [5.99, -14.9, 11.75], [7.95, -16.07, 13.65], [3.98, -16.07, 13.65], [5.97, -17.22, 15.44], [7.95, -13.78, 15.44], [5.97, -14.92, 16.94], [3.98, -18.37, 16.94], [3.98, -16.07, 18.44], [7.95, -16.07, 18.44], [7.95, -13.78, 20.22], [5.97, -17.22, 20.22], [5.97, -14.92, 22.0], [3.98, -18.37, 22.0], [7.95, -16.07, 23.51], [3.98, -16.07, 23.51], [5.97, -17.22, 25.01], [1.99, -17.22, 25.01], [3.98, -18.37, 26.79], [5.97, -14.92, 26.79], [7.93, -16.08, 28.63], [3.98, -16.07, 28.62], [9.91, -17.22, 30.22], [6.02, -17.24, 30.05], [-2.05, -1.2, 31.58], [3.92, -18.39, 31.66], [7.97, -16.17, 33.15], [-0.46, -2.14, 56.51], [1.34, -9.75, 55.45], [-1.21, -5.37, 55.44], [3.72, -7.05, 55.58], [2.3, -4.64, 55.62], [-4.62, -4.5, 54.69], [-0.55, -7.93, 53.14], [-3.86, -6.98, 52.2], [-1.41, -11.26, 52.19], [-1.44, -4.29, 52.16], [-2.85, -1.89, 52.18], [1.22, -6.88, 51.26], [0.34, -1.68, 49.75], [1.98, -9.35, 48.82], [-0.52, -5.01, 48.81], [-1.57, -10.11, 48.81], [-2.95, -7.68, 48.82], [-3.86, -4.07, 47.88], [0.23, -7.48, 46.38], [-3.1, -6.54, 45.45], [-0.63, -10.81, 45.43], [-0.68, -3.86, 45.43], [-2.06, -1.43, 45.45], [2.0, -6.43, 44.51], [-4.85, -4.68, 43.0], [2.76, -8.9, 42.07], [0.25, -4.56, 42.06], [-0.79, -9.66, 42.05], [-2.17, -7.24, 42.07], [-3.08, -3.62, 41.13], [1.0, -7.04, 39.62], [-2.3, -6.06, 38.64], [0.11, -10.37, 38.67], [0.15, -3.44, 38.69], [-1.29, -1.05, 38.79], [2.83, -5.96, 37.79], [-4.21, -4.27, 36.33], [3.31, -8.51, 35.4], [1.11, -4.14, 35.21], [-0.13, -9.26, 34.97], [-1.34, -6.71, 35.04], [-2.26, -3.26, 34.63], [4.51, -10.75, 56.51], [6.31, -18.36, 55.45], [3.76, -13.98, 55.44], [8.69, -15.66, 55.58], [7.27, -13.25, 55.62], [0.35, -13.11, 54.69], [4.42, -16.54, 53.14], [1.11, -15.59, 52.2], [3.56, -19.87, 52.19], [3.53, -12.9, 52.16], [2.13, -10.5, 52.18], [6.19, -15.49, 51.26], [5.31, -10.29, 49.75], [6.95, -17.96, 48.82], [4.45, -13.62, 48.81], [3.4, -18.72, 48.81], [2.02, -16.29, 48.82], [1.11, -12.68, 47.88], [5.2, -16.09, 46.38], [1.87, -15.15, 45.45], [4.34, -19.42, 45.43], [4.29, -12.47, 45.43], [2.91, -10.04, 45.45], [6.97, -15.04, 44.51], [0.12, -13.29, 43.0], [7.73, -17.51, 42.07], [5.22, -13.17, 42.06], [4.18, -18.27, 42.05], [2.8, -15.85, 42.07], [1.89, -12.23, 41.13], [5.98, -15.64, 39.62], [2.62, -14.71, 38.69], [5.13, -19.0, 38.7], [5.01, -12.05, 38.79], [3.62, -9.63, 38.75], [7.82, -14.59, 37.81], [0.59, -12.97, 36.4], [8.42, -17.09, 35.44], [5.86, -12.84, 35.49], [4.96, -17.91, 35.23], [3.56, -15.48, 35.05], [2.45, -12.0, 34.57]], "largest_force_eV_per_A": 0.022}, "notes_on_the_results": {"warnings": ["Ba₂NF's bare levels, and so the dipole, are those of its partly filled plane, and may be far from a real surface's. So may the line-up, where the crystals hardly bond."]}, "run_times": ["structure search with the learned potential PET-MAD and D3 (244 atoms): 377 s on 16 vCPUs (AMD EPYC).", "r²SCAN+rVV10 potentials and edges of a bulk crystal in our DFT code, 2 runs (4 to 6 atoms): 5 to 13 s each on 16 vCPUs (AMD EPYC, Intel Xeon).", "HSE06 band edges of a bulk crystal in our DFT code, 2 runs (4 to 6 atoms): 5 to 25 s each on 16 vCPUs (AMD EPYC).", "r²SCAN+rVV10 relaxation of a slab in our DFT code, 3 runs (84 to 244 atoms): 108 to 2,670 s each on 16 vCPUs (AMD EPYC).", "r²SCAN+rVV10 single point of a slab in our DFT code (244 atoms): 706 s on 60 vCPUs (Intel Xeon).", "r²SCAN+rVV10 single point of a slab in our DFT code, 2 runs (84 to 160 atoms): 139 to 259 s each on 16 vCPUs (AMD EPYC)."]}